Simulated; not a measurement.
{"material": "I4₁/amd Mg₂NF(001) on Im-3 IrP₃(100)", "family": "junctions of semiconductors and insulators", "design": {"substrate": "IrP3", "film": "Mg2NF", "fit": 1}, "method": "One abrupt interface between two stoichiometric slabs in vacuum, at 0 K, with the film strained to the substrate. Indices are on the axes of each space group's standard setting. Each crystal was relaxed beforehand in r²SCAN+rVV10 in VASP. The learned potential PET-MAD ranked its faces and endings, and with D3 chose the arrangement, and but for magnetic metals and some other magnets set the film's thinning and inner displacements and each slab's far face, which DFT holds as they are. r²SCAN+rVV10 in our DFT code (PAW, 480 eV, dipole correction) relaxed up to 6 Å on each side of the interface, and the same atoms of each slab alone, for up to three pairs of endings. The values are those of the pair with the highest work of separation less the cost of its two cuts, which is the potential's less what the bare slabs gain in DFT. Band edges are those of the unstrained bulk crystals in HSE06, plus any spin–orbit shift from r²SCAN in VASP, lined up by the atoms' potentials in each slab's middle, and followed to the interface along any field there.", "check_against_measurements": {"summary": "The valence offsets were compared with published measurements on 103 pairs, whatever face was measured, and the conduction offsets on 40, many of them derived from measured gaps. They were 0.91 and 0.93 eV off (root mean square). Half of the valence offsets were within 0.38 eV, but 19 missed by over 1 eV, and the worst by 3.9 eV. Sorted afterwards, those with a face that is said to be made neutral by a partly filled plane, or with a warning of a field, did no better than predicting no change, and those with a gap of over 6 eV were about 1.2 eV off. The work and the dipole are unchecked. About a fifth of the library was added after this comparison: most of its magnets, ordered alloys and semimetals, every crystal of over 24 atoms, and those with Pr, Nd or a noble gas.", "properties": {"valence offset": {"bar": "missed, with a mean error in a change of 0.92 eV, against a bar of 0.35 and 1.76 for predicting no change", "least_change_taken_as_resolved": "0.95 eV"}, "conduction offset": {"bar": "missed, with a mean error in a change of 0.70 eV, against a bar of 0.35 and 1.42 for predicting no change", "least_change_taken_as_resolved": "0.95 eV"}}}, "known_limit": "Our DFT code often warns that a k-mesh, which is shifted off Γ, lacks the crystal's symmetry. For 107 bulk crystals with that warning, the HSE06 gaps were within 0.1 eV of VASP's. Its effect on the slabs is untested.", "warnings": ["Nothing tests how far the two crystals would react in time, or whether this interface could be grown. Other faces, endings or oxygen contents can give very different values."], "caution": "Some of these results are doubtful; see the notes after them.", "substrate": {"formula": "IrP3", "space_group": "Im-3", "lattice_lengths_A": [8.019, 8.019, 8.019], "face": "(100)", "cells_in_the_ending": 1, "outer_planes_before_relaxing": "P₂, P₄ at 1.1 Å, Ir₄ at 2.0 Å, P₄ at 2.9 Å (the cut goes through a plane of P₄, and leaves it partly filled, with P₂)", "on_the_relaxed_bare_face": "each element's outermost atom lies at a depth of 0.0 Å for P and 1.4 Å for Ir", "hse06_gap_eV": 0.7, "r2scan_rvv10_gap_without_spin_orbit_coupling_eV": 0.28, "spin_orbit_coupling_included": true, "bare_ionisation_energy_eV": 4.96, "bare_electron_affinity_eV": 4.26}, "film": {"formula": "Mg2NF", "space_group": "I4_1/amd", "lattice_lengths_A": [4.156, 4.156, 9.986], "face": "(001)", "cells_in_the_ending": 1, "outer_planes_before_relaxing": "Mg, NF at 0.4 Å, Mg at 0.7 Å, Mg at 2.5 Å", "on_the_relaxed_bare_face": "each element's outermost atom lies at a depth of 0.0 Å for F, 0.1 Å for Mg and 0.6 Å for N", "note": "The lattice lengths are the unstrained crystal's, and the bare levels the strained film's.", "hse06_gap_eV": 3.67, "r2scan_rvv10_gap_without_spin_orbit_coupling_eV": 2.93, "spin_orbit_coupling_included": false, "bare_ionisation_energy_eV": 4.37, "bare_electron_affinity_eV": 0.7}, "fit": "4 cells of Mg₂NF(001) on 1 of IrP₃(100), with [010] along [001], in 64.3 Å² and 224 atoms; the film is strained by −3.5% and −3.5% in the plane and +3.2% along its normal", "values": {"valence_offset_eV": -2.13, "conduction_offset_eV": 0.85, "work_of_separation_J_per_m2": 1.53, "shortest_distance_across_A": 1.71, "interface_dipole_eV": -2.72, "alignment": "straddling (type I), with the lower conduction edge in IrP₃ and the higher valence edge in IrP₃"}, "standard_errors": {}, "definitions": {"valence_offset_eV": "The film's valence edge less the substrate's.", "conduction_offset_eV": "The film's conduction edge less the substrate's.", "work_of_separation_J_per_m2": "The energy to part the interface into two relaxed slabs, with the film still strained.", "shortest_distance_across_A": "The shortest distance between an atom of the substrate and one of the film.", "interface_dipole_eV": "How far joining raises the film's levels against the substrate's, from where a common vacuum level puts them."}, "search": ["the learned potential PET-MAD, with D3's dispersion, relaxed 32 placings, and has a work of separation of 1.53 J/m² for this one", "IrP₃ ends, before relaxing and in one cell of its face, in P₂, P₄ at 1.1 Å, Ir₄ at 2.0 Å, P₄ at 2.9 Å (the cut goes through a plane of P₄, and leaves it partly filled, with P₂)", "Mg₂NF ends, before relaxing and in one cell of its face, in Mg, NF at 0.4 Å, Mg at 0.7 Å, Mg at 2.5 Å"], "other_endings": [], "bonding": "shortest distance across 1.71 Å (N–P, the film's atom first); contacts within 1.17 times their covalent radii and 0.7 Å of both atoms' shortest: N–P 3.1 per nm² at 1.71 Å, Mg–P 6.2 per nm² at 2.71 Å, Mg–Ir 6.2 per nm² at 2.88 Å", "structure": {"cell_A": [[8.019, 0.0, 0.0], [0.0, 8.019, 0.0], [0.0, 0.0, 57.6]], "symbols": "P P P P P P Ir Ir Ir Ir P P P P P P P P P P P P Ir Ir Ir Ir P P P P P P P P P P P P Ir Ir Ir Ir P P P P P P P P P P P P Ir Ir Ir Ir P P P P P P P P P P P P Ir Ir Ir Ir P P P P P P P P P P P P Ir Ir Ir Ir P P P P P P Mg N F Mg Mg N F Mg Mg N F Mg Mg N F Mg Mg N F Mg Mg N F Mg Mg N F Mg Mg N F Mg Mg N F Mg Mg N F Mg Mg N F Mg Mg N F Mg Mg N F Mg Mg N F Mg Mg N F Mg Mg N F Mg Mg N F Mg Mg N F Mg Mg N F Mg Mg N F Mg Mg N F Mg Mg N F Mg Mg N F Mg Mg N F Mg Mg N F Mg Mg N F Mg Mg N F Mg Mg N F Mg Mg N F Mg Mg N F Mg Mg N F Mg Mg N F Mg", "substrate_atoms": 96, "positions_from_the_learned_potential_A": [[8.01, 2.87, 7.01], [8.02, 5.14, 7.01], [2.93, 0.0, 7.68], [5.08, 0.0, 7.68], [4.0, 5.03, 7.93], [4.0, 2.99, 7.92], [1.95, 6.0, 8.45], [6.06, 2.01, 8.45], [6.06, 6.01, 8.45], [1.95, 2.02, 8.45], [8.02, 6.93, 9.28], [8.02, 1.09, 9.28], [1.13, 4.01, 9.32], [6.88, 4.01, 9.32], [2.89, 6.84, 10.39], [5.13, 1.18, 10.39], [5.13, 6.84, 10.39], [2.88, 1.18, 10.39], [6.85, 4.01, 11.54], [1.17, 4.01, 11.54], [0.0, 1.12, 11.61], [0.0, 6.91, 11.61], [6.01, 2.0, 12.41], [2.0, 6.01, 12.41], [2.0, 2.0, 12.41], [6.01, 6.01, 12.41], [4.01, 2.89, 13.25], [4.01, 5.12, 13.25], [5.18, 0.0, 13.3], [2.84, 0.0, 13.3], [6.9, 2.84, 14.42], [1.12, 5.18, 14.42], [1.12, 2.84, 14.42], [6.9, 5.18, 14.42], [2.84, 0.0, 15.53], [5.18, 0.0, 15.53], [4.01, 5.12, 15.59], [4.01, 2.89, 15.59], [2.0, 6.01, 16.42], [6.01, 2.0, 16.42], [6.01, 6.01, 16.42], [2.0, 2.0, 16.42], [0.0, 6.9, 17.26], [0.0, 1.12, 17.26], [1.17, 4.01, 17.31], [6.85, 4.01, 17.31], [2.89, 6.85, 18.43], [5.12, 1.17, 18.43], [5.12, 6.85, 18.43], [2.89, 1.17, 18.43], [6.85, 4.01, 19.54], [1.17, 4.01, 19.54], [0.0, 1.12, 19.59], [0.0, 6.9, 19.59], [6.01, 2.0, 20.43], [2.0, 6.01, 20.43], [2.0, 2.0, 20.43], [6.01, 6.01, 20.43], [4.01, 2.89, 21.27], [4.01, 5.12, 21.27], [5.18, 0.0, 21.32], [2.84, 0.0, 21.32], [6.9, 2.84, 22.44], [1.12, 5.18, 22.44], [1.12, 2.84, 22.44], [6.9, 5.18, 22.44], [2.84, 0.0, 23.55], [5.18, 0.0, 23.55], [4.01, 5.12, 23.6], [4.01, 2.89, 23.6], [2.0, 6.01, 24.44], [6.01, 2.0, 24.44], [6.01, 6.01, 24.44], [2.0, 2.0, 24.44], [8.02, 6.91, 25.21], [0.0, 1.11, 25.21], [1.18, 4.01, 25.3], [6.84, 4.01, 25.3], [2.89, 6.84, 26.47], [5.13, 1.17, 26.47], [5.13, 6.84, 26.47], [2.89, 1.17, 26.47], [6.86, 4.01, 27.5], [1.16, 4.01, 27.5], [0.0, 1.08, 27.51], [0.0, 6.94, 27.51], [6.09, 2.0, 28.42], [1.93, 6.02, 28.42], [1.93, 2.0, 28.42], [6.09, 6.02, 28.42], [4.01, 2.99, 28.97], [4.01, 5.03, 28.98], [5.14, 8.02, 29.39], [2.88, 0.0, 29.4], [0.0, 5.41, 29.93], [0.0, 2.62, 29.93], [0.0, 2.01, 50.48], [2.0, 2.01, 49.97], [8.02, 8.02, 50.59], [6.02, 4.01, 49.71], [2.01, 2.01, 47.87], [2.01, 0.0, 47.46], [0.0, 2.01, 47.32], [0.0, 4.01, 47.01], [2.01, 0.0, 45.28], [0.0, 0.0, 44.87], [2.01, 2.01, 44.87], [0.0, 2.01, 44.45], [0.0, 0.0, 42.7], [0.0, 2.01, 42.29], [2.01, 0.0, 42.28], [6.02, 2.01, 41.87], [0.0, 2.01, 40.12], [2.01, 2.01, 39.71], [0.0, 0.0, 39.71], [6.02, 4.01, 39.3], [2.01, 2.01, 37.55], [2.01, 0.0, 37.13], [0.0, 2.01, 37.13], [0.0, 4.01, 36.72], [2.03, 0.0, 34.93], [0.0, 0.0, 34.5], [1.97, 2.01, 34.65], [0.0, 2.0, 34.37], [0.0, 0.0, 32.3], [0.0, 2.01, 31.51], [6.06, 4.01, 31.94], [5.78, 1.93, 31.27], [4.01, 2.01, 50.48], [6.01, 2.01, 49.97], [4.01, 8.02, 50.59], [2.01, 4.01, 49.71], [6.02, 2.01, 47.87], [6.02, 0.0, 47.46], [4.01, 2.01, 47.32], [4.01, 4.01, 47.01], [6.02, 0.0, 45.28], [4.01, 0.0, 44.87], [6.02, 2.01, 44.87], [4.01, 2.01, 44.45], [4.01, 0.0, 42.7], [4.01, 2.01, 42.29], [6.02, 0.0, 42.28], [2.01, 2.01, 41.87], [4.01, 2.01, 40.12], [6.02, 2.01, 39.71], [4.01, 0.0, 39.71], [2.01, 4.01, 39.3], [6.02, 2.01, 37.55], [6.02, 0.0, 37.13], [4.01, 2.01, 37.13], [4.01, 4.01, 36.72], [6.0, 0.0, 34.94], [4.01, 0.0, 34.63], [6.06, 2.01, 34.65], [4.01, 2.01, 34.2], [4.01, 0.0, 32.45], [4.01, 2.01, 32.17], [1.97, 4.01, 31.93], [2.24, 1.93, 31.27], [0.0, 6.02, 50.48], [2.0, 6.02, 49.97], [8.02, 4.01, 50.59], [6.02, 0.0, 49.71], [2.01, 6.02, 47.87], [2.01, 4.01, 47.46], [0.0, 6.02, 47.32], [0.0, 0.0, 47.01], [2.01, 4.01, 45.28], [0.0, 4.01, 44.87], [2.01, 6.02, 44.87], [0.0, 6.02, 44.45], [0.0, 4.01, 42.7], [0.0, 6.02, 42.29], [2.01, 4.01, 42.28], [6.02, 6.02, 41.87], [0.0, 6.02, 40.12], [2.01, 6.02, 39.71], [0.0, 4.01, 39.71], [6.02, 0.0, 39.3], [2.01, 6.02, 37.55], [2.01, 4.01, 37.13], [0.0, 6.02, 37.13], [0.0, 0.0, 36.72], [2.03, 4.01, 34.97], [0.0, 4.01, 34.46], [1.97, 6.01, 34.65], [0.0, 6.02, 34.35], [0.0, 4.01, 32.33], [0.0, 6.02, 31.52], [6.1, 0.0, 32.34], [5.78, 6.09, 31.27], [4.01, 6.02, 50.48], [6.01, 6.02, 49.97], [4.01, 4.01, 50.59], [2.01, 0.0, 49.71], [6.02, 6.02, 47.87], [6.02, 4.01, 47.46], [4.01, 6.02, 47.32], [4.01, 0.0, 47.01], [6.02, 4.01, 45.28], [4.01, 4.01, 44.87], [6.02, 6.02, 44.87], [4.01, 6.02, 44.45], [4.01, 4.01, 42.7], [4.01, 6.02, 42.29], [6.02, 4.01, 42.28], [2.01, 6.02, 41.87], [4.01, 6.02, 40.12], [6.02, 6.02, 39.71], [4.01, 4.01, 39.71], [2.01, 0.0, 39.3], [6.02, 6.02, 37.55], [6.02, 4.01, 37.13], [4.01, 6.02, 37.13], [4.01, 0.0, 36.72], [6.0, 4.01, 34.97], [4.01, 4.01, 34.61], [6.06, 6.01, 34.65], [4.01, 6.02, 34.2], [4.01, 4.01, 32.41], [4.01, 6.02, 32.17], [1.93, 0.0, 32.35], [2.24, 6.08, 31.27]], "relaxed_positions_A": [[8.01, 2.87, 7.01], [8.02, 5.14, 7.01], [2.93, 0.0, 7.68], [5.08, 0.0, 7.68], [4.0, 5.03, 7.93], [4.0, 2.99, 7.92], [1.95, 6.0, 8.45], [6.06, 2.01, 8.45], [6.06, 6.01, 8.45], [1.95, 2.02, 8.45], [8.02, 6.93, 9.28], [8.02, 1.09, 9.28], [1.13, 4.01, 9.32], [6.88, 4.01, 9.32], [2.89, 6.84, 10.39], [5.13, 1.18, 10.39], [5.13, 6.84, 10.39], [2.88, 1.18, 10.39], [6.85, 4.01, 11.54], [1.17, 4.01, 11.54], [0.0, 1.12, 11.61], [0.0, 6.91, 11.61], [6.01, 2.0, 12.41], [2.0, 6.01, 12.41], [2.0, 2.0, 12.41], [6.01, 6.01, 12.41], [4.01, 2.89, 13.25], [4.01, 5.12, 13.25], [5.18, 0.0, 13.3], [2.84, 0.0, 13.3], [6.9, 2.84, 14.42], [1.12, 5.18, 14.42], [1.12, 2.84, 14.42], [6.9, 5.18, 14.42], [2.84, 0.0, 15.53], [5.18, 0.0, 15.53], [4.01, 5.12, 15.59], [4.01, 2.89, 15.59], [2.0, 6.01, 16.42], [6.01, 2.0, 16.42], [6.01, 6.01, 16.42], [2.0, 2.0, 16.42], [0.0, 6.9, 17.26], [0.0, 1.12, 17.26], [1.17, 4.01, 17.31], [6.85, 4.01, 17.31], [2.89, 6.85, 18.43], [5.12, 1.17, 18.43], [5.12, 6.85, 18.43], [2.89, 1.17, 18.43], [6.85, 4.01, 19.54], [1.17, 4.01, 19.54], [0.0, 1.12, 19.59], [0.0, 6.9, 19.59], [6.01, 2.0, 20.43], [2.0, 6.01, 20.43], [2.0, 2.0, 20.43], [6.01, 6.01, 20.43], [4.01, 2.89, 21.27], [4.01, 5.12, 21.27], [5.18, 0.0, 21.32], [2.84, 0.0, 21.32], [6.9, 2.84, 22.44], [1.12, 5.18, 22.44], [1.12, 2.84, 22.44], [6.9, 5.18, 22.44], [2.84, 0.0, 23.55], [5.18, 0.0, 23.55], [4.01, 5.12, 23.6], [4.01, 2.89, 23.6], [2.0, 6.01, 24.44], [6.01, 2.0, 24.44], [6.01, 6.01, 24.44], [2.0, 2.0, 24.44], [8.02, 6.91, 25.22], [0.0, 1.11, 25.22], [1.17, 4.01, 25.32], [6.85, 4.01, 25.32], [2.89, 6.85, 26.48], [5.13, 1.17, 26.48], [5.13, 6.85, 26.48], [2.89, 1.17, 26.48], [6.87, 4.01, 27.54], [1.15, 4.01, 27.54], [-0.0, 1.1, 27.53], [-0.0, 6.92, 27.53], [6.1, 2.01, 28.44], [1.92, 6.01, 28.44], [1.92, 2.0, 28.44], [6.1, 6.01, 28.44], [4.01, 2.99, 28.96], [4.01, 5.03, 28.96], [5.17, 8.02, 29.48], [2.85, -0.0, 29.48], [-0.0, 5.41, 29.95], [0.0, 2.61, 29.95], [-0.0, 2.0, 50.53], [2.0, 2.0, 50.01], [8.02, 8.02, 50.64], [6.01, 4.01, 49.76], [2.0, 2.0, 47.92], [2.0, -0.0, 47.51], [0.0, 2.0, 47.37], [0.0, 4.01, 47.05], [2.01, -0.0, 45.33], [0.0, 0.0, 44.91], [2.01, 2.0, 44.91], [0.0, 2.01, 44.5], [0.0, 0.0, 42.75], [0.0, 2.01, 42.34], [2.01, 0.0, 42.33], [6.02, 2.01, 41.92], [0.0, 2.0, 40.17], [2.01, 2.01, 39.76], [0.0, -0.0, 39.76], [6.02, 4.01, 39.34], [2.01, 2.01, 37.59], [2.01, 0.0, 37.18], [0.0, 2.01, 37.18], [0.0, 4.01, 36.76], [2.02, 0.0, 34.95], [0.0, 0.0, 34.55], [1.96, 2.02, 34.7], [0.0, 2.0, 34.36], [0.0, 0.0, 32.33], [0.0, 2.0, 31.55], [6.06, 4.01, 31.91], [5.78, 1.92, 31.29], [4.01, 2.0, 50.53], [6.01, 2.0, 50.01], [4.01, 8.02, 50.64], [2.0, 4.01, 49.76], [6.01, 2.0, 47.92], [6.01, -0.0, 47.51], [4.01, 2.0, 47.37], [4.01, 4.01, 47.05], [6.02, -0.0, 45.33], [4.01, 0.0, 44.91], [6.02, 2.0, 44.91], [4.01, 2.01, 44.5], [4.01, 0.0, 42.75], [4.01, 2.01, 42.34], [6.02, 0.0, 42.33], [2.01, 2.01, 41.92], [4.01, 2.0, 40.17], [6.02, 2.01, 39.76], [4.01, -0.0, 39.76], [2.01, 4.01, 39.34], [6.02, 2.01, 37.59], [6.02, 0.0, 37.18], [4.01, 2.01, 37.18], [4.01, 4.01, 36.76], [6.0, 0.0, 34.95], [4.01, 0.0, 34.67], [6.06, 2.02, 34.7], [4.01, 2.01, 34.23], [4.01, 0.0, 32.47], [4.01, 2.01, 32.19], [1.96, 4.01, 31.91], [2.24, 1.92, 31.29], [-0.0, 6.01, 50.53], [2.0, 6.01, 50.01], [8.02, 4.01, 50.64], [6.01, -0.0, 49.76], [2.0, 6.01, 47.92], [2.0, 4.01, 47.51], [0.0, 6.01, 47.37], [0.0, -0.0, 47.05], [2.01, 4.01, 45.33], [0.0, 4.01, 44.91], [2.01, 6.01, 44.91], [0.0, 6.02, 44.5], [0.0, 4.01, 42.75], [0.0, 6.02, 42.34], [2.01, 4.01, 42.33], [6.02, 6.02, 41.92], [0.0, 6.01, 40.17], [2.01, 6.02, 39.76], [0.0, 4.01, 39.76], [6.02, 0.0, 39.34], [2.01, 6.02, 37.59], [2.01, 4.01, 37.18], [0.0, 6.02, 37.18], [0.0, 0.0, 36.76], [2.03, 4.01, 35.0], [0.0, 4.01, 34.49], [1.96, 6.0, 34.7], [0.0, 6.02, 34.36], [0.0, 4.01, 32.35], [0.0, 6.02, 31.55], [6.1, 0.0, 32.47], [5.78, 6.11, 31.3], [4.01, 6.01, 50.53], [6.01, 6.01, 50.01], [4.01, 4.01, 50.64], [2.0, -0.0, 49.76], [6.01, 6.01, 47.92], [6.01, 4.01, 47.51], [4.01, 6.01, 47.37], [4.01, -0.0, 47.05], [6.02, 4.01, 45.33], [4.01, 4.01, 44.91], [6.02, 6.01, 44.91], [4.01, 6.02, 44.5], [4.01, 4.01, 42.75], [4.01, 6.02, 42.34], [6.02, 4.01, 42.33], [2.01, 6.02, 41.92], [4.01, 6.01, 40.17], [6.02, 6.02, 39.76], [4.01, 4.01, 39.76], [2.01, 0.0, 39.34], [6.02, 6.02, 37.59], [6.02, 4.01, 37.18], [4.01, 6.02, 37.18], [4.01, 0.0, 36.76], [5.99, 4.01, 35.0], [4.01, 4.01, 34.65], [6.06, 6.0, 34.7], [4.01, 6.02, 34.23], [4.01, 4.01, 32.42], [4.01, 6.01, 32.19], [1.93, 0.0, 32.47], [2.24, 6.1, 31.29]], "largest_force_eV_per_A": 0.052}, "notes_on_the_results": {"warnings": ["Alone, the slab of IrP₃ has states deep in its gap, as a face that isn't fully reconstructed does. Its bare levels, the dipole and the work may therefore be far from a real surface's, and so may the line-up where the crystals hardly bond.", "In the slab of Mg₂NF, the elements' potentials have shifted from the bulk's by amounts that differ by 0.29 eV, and their mean places its edges.", "The joined cell has next to no gap in r²SCAN, so the offsets depend on how the states there are filled.", "The joined cell has rearranged, moving an atom of P in IrP₃ by 1.2 Å, and another search could end elsewhere.", "Alone, the slab of IrP₃ has rearranged, moving an atom of P by 1.3 Å, much as in the joined cell. Its bare levels are that slab's, and the work is measured against it."]}, "run_times": ["structure search with the learned potential PET-MAD and D3 (224 atoms): 732 s on 16 vCPUs (AMD EPYC).", "r²SCAN+rVV10 potentials and edges of a bulk crystal in our DFT code, 2 runs (8 to 16 atoms): 4 to 5 s each on 16 vCPUs (AMD EPYC).", "HSE06 band edges of a bulk crystal in our DFT code, 2 runs (8 to 16 atoms): 4 to 12 s each on 16 vCPUs (AMD EPYC).", "r²SCAN+rVV10 relaxation of a slab in our DFT code, 3 runs (96 to 224 atoms): 71 to 551 s each on 16 vCPUs (Intel Xeon).", "r²SCAN+rVV10 single point of a slab in our DFT code, 3 runs (96 to 224 atoms): 118 to 878 s each on 16 vCPUs (Intel Xeon)."]}